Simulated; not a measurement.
{"material": "Fm-3m CdF₂(110) on Cmc2₁ SrBi₂Ta₂O₉(100)", "family": "junctions of semiconductors and insulators", "design": {"substrate": "SrBi2Ta2O9", "film": "CdF2", "fit": 1}, "method": "One abrupt interface between two stoichiometric slabs in vacuum, at 0 K, with the film strained to the substrate. Indices are on the axes of each space group's standard setting. Each crystal was relaxed beforehand in r²SCAN+rVV10 in VASP. The learned potential PET-MAD ranked its faces and endings, and with D3 chose the arrangement, and but for magnetic metals and some other magnets set the film's thinning and inner displacements and each slab's far face, which DFT holds as they are. r²SCAN+rVV10 in our DFT code (PAW, 480 eV, dipole correction) relaxed up to 6 Å on each side of the interface, and the same atoms of each slab alone, for up to three pairs of endings. The values are those of the pair with the highest work of separation less the cost of its two cuts, which is the potential's less what the bare slabs gain in DFT. That pair's bare substrate is then looked up in a table, made once beforehand, of the slabs that this library's calculations relaxed for the same cut of that face. The lowest in the same cell and on the same k-mesh is taken, unless one on another mesh, or in a smaller cell that tiles this one, is clearly lower. Any with more paired anions is passed over. The table's slab is run as it stands, in this cell and on this k-mesh, and here it's 0.24 J/m² lower than the search's own. So the work of separation, the substrate's bare levels and the dipole are that slab's. The bare film is the search's own, and may not be its lowest. The field that carries the joined cell's band edges to the interface is still fitted with the search's own slab. Band edges are those of the unstrained bulk crystals in HSE06, plus any spin–orbit shift, lined up by the atoms' potentials in each slab's middle, and followed to the interface along any field there. The spin–orbit shifts of SrBi₂Ta₂O₉ are HSE06's own, on that build. They're how far the whole zone's edges move, against the mean potential, when the coupling is turned on. The spin–orbit shifts of CdF₂ are from r²SCAN in VASP.", "check_against_measurements": {"summary": "The valence offsets were compared with published measurements on 103 pairs, whatever face was measured, and the conduction offsets on 40, many of them derived from measured gaps. They were 0.91 and 0.93 eV off (root mean square). Half of the valence offsets were within 0.38 eV, but 19 missed by over 1 eV, and the worst by 3.9 eV. Sorted afterwards, those with a face that is said to be made neutral by a partly filled plane, or with a warning of a field, did no better than predicting no change, and those with a gap of over 6 eV were about 1.2 eV off. The work and the dipole are unchecked. About a fifth of the library was added after this comparison: most of its magnets, ordered alloys and semimetals, every crystal of over 24 atoms, and those with Pr, Nd or a noble gas.", "properties": {"valence offset": {"bar": "missed, with a mean error in a change of 0.92 eV, against a bar of 0.35 and 1.76 for predicting no change", "least_change_taken_as_resolved": "0.95 eV"}, "conduction offset": {"bar": "missed, with a mean error in a change of 0.70 eV, against a bar of 0.35 and 1.42 for predicting no change", "least_change_taken_as_resolved": "0.95 eV"}}}, "known_limit": "Our DFT code often warns that a k-mesh, which is shifted off Γ, lacks the crystal's symmetry. For 107 bulk crystals with that warning, the HSE06 gaps were within 0.1 eV of VASP's. Its effect on the slabs is untested.", "warnings": ["Only those faces of SrBi₂Ta₂O₉ that have small cells were tried, so it may have one of lower energy.", "Nothing tests how far the two crystals would react in time, or whether this interface could be grown. Other faces, endings or oxygen contents can give very different values."], "caution": "Some of these results are doubtful; see the notes after them.", "substrate": {"formula": "SrBi2Ta2O9", "space_group": "Cmc2_1", "lattice_lengths_A": [24.755, 5.533, 5.518], "face": "(100)", "cells_in_the_ending": 1, "outer_planes_before_relaxing": "O₂, Bi₂ at 1.3 Å, O₂ at 2.3 Å (the cut goes through a plane of O₄, and leaves it partly filled, with O₂)", "on_the_relaxed_bare_face": "each element's outermost atom lies at a depth of 0.0 Å for Bi, 0.6 Å for O, 4.9 Å for Ta and 7.1 Å for Sr", "hse06_gap_eV": 3.74, "r2scan_rvv10_gap_without_spin_orbit_coupling_eV": 2.9, "spin_orbit_coupling_included": true, "bare_ionisation_energy_eV": 5.98, "bare_electron_affinity_eV": 2.24}, "film": {"formula": "CdF2", "space_group": "Fm-3m", "lattice_lengths_A": [5.378, 5.378, 5.378], "face": "(110)", "cells_in_the_ending": 1, "outer_planes_before_relaxing": "CdF₂, CdF₂ at 1.9 Å", "on_the_relaxed_bare_face": "each element's outermost atom lies at a depth of 0.0 Å for F and 0.2 Å for Cd", "note": "The lattice lengths are the unstrained crystal's, and the bare levels the strained film's.", "hse06_gap_eV": 5.22, "r2scan_rvv10_gap_without_spin_orbit_coupling_eV": 3.74, "spin_orbit_coupling_included": true, "bare_ionisation_energy_eV": 9.13, "bare_electron_affinity_eV": 3.9}, "fit": "3 cells of CdF₂(110) on 2 of SrBi₂Ta₂O₉(100), with [001] along [001], in 61.1 Å² and 202 atoms; the film is strained by +2.6% and −3.0% in the plane and +0.9% along its normal", "values": {"valence_offset_eV": -2.21, "conduction_offset_eV": -0.73, "work_of_separation_J_per_m2": 0.83, "shortest_distance_across_A": 2.24, "interface_dipole_eV": 0.94, "alignment": "staggered (type II), with the lower conduction edge in CdF₂ and the higher valence edge in SrBi₂Ta₂O₉"}, "standard_errors": {}, "definitions": {"valence_offset_eV": "The film's valence edge less the substrate's.", "conduction_offset_eV": "The film's conduction edge less the substrate's.", "work_of_separation_J_per_m2": "The energy to part the interface into two relaxed slabs, with the film still strained.", "shortest_distance_across_A": "The shortest distance between an atom of the substrate and one of the film.", "interface_dipole_eV": "How far joining raises the film's levels against the substrate's, from where a common vacuum level puts them."}, "search": ["the learned potential PET-MAD, with D3's dispersion, relaxed 32 placings, and has a work of separation of 1.13 J/m² for this one, against its own bare slabs", "SrBi₂Ta₂O₉ ends, before relaxing and in one cell of its face, in O₂, Bi₂ at 1.3 Å, O₂ at 2.3 Å (the cut goes through a plane of O₄, and leaves it partly filled, with O₂)", "CdF₂ ends, before relaxing and in one cell of its face, in CdF₂, CdF₂ at 1.9 Å"], "other_endings": [], "bonding": "shortest distance across 2.24 Å (Cd–O, the film's atom first); contacts within 1.17 times their covalent radii and 0.7 Å of both atoms' shortest: Cd–O 6.6 per nm² at 2.24–2.29 Å, F–Bi 3.3 per nm² at 2.28–2.36 Å", "structure": {"cell_A": [[5.518, 0.0, 0.0], [0.0, 11.066, 0.0], [0.0, 0.0, 57.6]], "symbols": "O O Bi Bi O O Ta Ta O O O O Sr Sr O O O O O O Ta Ta O O Bi Bi O O O O Bi Bi O O Ta Ta O O O O Sr Sr O O O O Ta Ta O O O O Bi Bi O O O O Bi Bi O O Ta Ta O O O O Sr Sr O O O O O O Ta Ta O O Bi Bi O O O O Bi Bi O O Ta Ta O O O O Sr Sr O O O O Ta Ta O O O O Bi Bi O O Cd F F Cd F F Cd F F Cd F F Cd F F Cd F F Cd F F Cd F F Cd F F Cd F F Cd F F Cd F F Cd F F Cd F F Cd F F Cd F F Cd F F Cd F F Cd F F Cd F F Cd F F Cd F F Cd F F Cd F F Cd F F Cd F F Cd F F Cd F F Cd F F Cd F F", "substrate_atoms": 112, "positions_from_the_learned_potential_A": [[1.39, 0.34, 6.76], [4.15, 5.21, 6.76], [5.3, 0.95, 7.87], [2.54, 4.6, 7.86], [2.87, 0.78, 9.17], [0.11, 4.76, 9.17], [2.83, 1.35, 10.98], [0.07, 4.18, 10.97], [4.29, 2.71, 10.91], [1.53, 2.82, 10.92], [1.44, 0.04, 11.43], [4.2, 5.49, 11.44], [2.79, 4.14, 13.05], [0.03, 1.39, 13.05], [0.13, 3.92, 13.05], [2.89, 1.61, 13.05], [4.17, 5.45, 14.76], [1.41, 0.08, 14.76], [1.6, 2.88, 15.15], [4.36, 2.65, 15.15], [0.07, 4.16, 15.15], [2.83, 1.37, 15.15], [0.15, 4.5, 17.0], [2.91, 1.03, 17.0], [2.55, 4.32, 18.0], [5.3, 1.22, 18.0], [1.3, 2.82, 19.21], [4.06, 2.71, 19.21], [4.06, 5.48, 19.27], [1.3, 0.05, 19.27], [5.3, 3.98, 20.48], [2.55, 1.55, 20.48], [2.91, 3.8, 21.48], [0.15, 1.73, 21.48], [2.83, 4.14, 23.33], [0.07, 1.39, 23.33], [4.36, 5.42, 23.33], [1.6, 0.12, 23.33], [1.41, 2.85, 23.72], [4.17, 2.68, 23.72], [2.79, 1.37, 25.43], [0.03, 4.16, 25.43], [0.13, 1.16, 25.43], [2.89, 4.38, 25.43], [4.21, 2.75, 27.12], [1.43, 2.81, 27.08], [0.09, 1.42, 27.55], [2.84, 4.12, 27.59], [1.5, 0.02, 27.5], [4.28, 5.5, 27.59], [0.15, 1.71, 29.39], [2.77, 3.59, 29.36], [2.97, 1.78, 31.04], [0.33, 3.91, 30.37], [4.37, 3.15, 31.63], [1.49, 2.97, 31.86], [1.39, 5.88, 6.76], [4.15, 10.75, 6.76], [5.3, 6.48, 7.87], [2.54, 10.13, 7.86], [2.87, 6.31, 9.17], [0.11, 10.29, 9.17], [2.83, 6.89, 10.98], [0.07, 9.71, 10.97], [4.29, 8.24, 10.91], [1.53, 8.35, 10.92], [1.44, 5.57, 11.43], [4.2, 11.02, 11.44], [2.79, 9.67, 13.05], [0.03, 6.92, 13.05], [0.13, 9.46, 13.05], [2.89, 7.14, 13.05], [4.17, 10.98, 14.76], [1.41, 5.62, 14.76], [1.6, 8.42, 15.15], [4.36, 8.18, 15.15], [0.07, 9.69, 15.15], [2.83, 6.91, 15.15], [0.15, 10.03, 17.0], [2.91, 6.57, 17.0], [2.55, 9.85, 18.0], [5.3, 6.75, 18.0], [1.3, 8.35, 19.21], [4.06, 8.25, 19.21], [4.06, 11.01, 19.27], [1.3, 5.59, 19.27], [5.3, 9.52, 20.48], [2.55, 7.08, 20.48], [2.91, 9.33, 21.48], [0.15, 7.27, 21.48], [2.83, 9.67, 23.33], [0.07, 6.93, 23.33], [4.36, 10.95, 23.33], [1.6, 5.65, 23.33], [1.41, 8.38, 23.72], [4.17, 8.22, 23.72], [2.79, 6.91, 25.43], [0.03, 9.69, 25.43], [0.13, 6.69, 25.43], [2.89, 9.91, 25.43], [4.22, 8.27, 27.05], [1.44, 8.33, 27.06], [0.08, 6.95, 27.57], [2.84, 9.65, 27.49], [1.5, 5.57, 27.58], [4.27, 11.03, 27.52], [0.08, 7.59, 29.35], [2.86, 9.18, 29.29], [2.82, 8.17, 31.34], [0.07, 9.73, 29.89], [4.28, 9.65, 31.55], [1.39, 9.66, 31.53], [2.96, 8.0, 50.63], [4.27, 6.15, 50.83], [1.65, 6.15, 50.84], [0.2, 6.15, 48.98], [1.56, 8.0, 48.84], [4.35, 8.0, 48.84], [2.96, 8.0, 46.93], [4.35, 6.15, 46.96], [1.57, 6.15, 46.97], [0.2, 6.15, 45.05], [1.59, 8.0, 45.05], [4.33, 8.0, 45.05], [2.96, 8.0, 43.13], [4.35, 6.15, 43.13], [1.57, 6.15, 43.13], [0.2, 6.15, 41.21], [1.59, 8.0, 41.21], [4.33, 8.0, 41.21], [2.96, 8.0, 39.29], [4.35, 6.15, 39.29], [1.57, 6.15, 39.29], [0.2, 6.17, 37.46], [1.57, 7.96, 37.36], [4.29, 8.12, 37.34], [2.88, 8.03, 35.47], [4.32, 6.27, 35.65], [1.6, 6.01, 35.4], [0.1, 6.17, 33.77], [1.54, 7.88, 33.49], [4.14, 7.8, 33.45], [2.96, 0.62, 50.63], [4.27, 9.84, 50.83], [1.65, 9.84, 50.84], [0.2, 9.84, 48.98], [1.56, 0.62, 48.84], [4.35, 0.62, 48.84], [2.96, 0.62, 46.93], [4.35, 9.84, 46.96], [1.57, 9.84, 46.97], [0.2, 9.84, 45.05], [1.59, 0.62, 45.05], [4.33, 0.62, 45.05], [2.96, 0.62, 43.13], [4.35, 9.84, 43.13], [1.57, 9.84, 43.13], [0.2, 9.84, 41.21], [1.59, 0.62, 41.21], [4.33, 0.62, 41.21], [2.96, 0.62, 39.29], [4.35, 9.84, 39.29], [1.57, 9.84, 39.29], [0.19, 9.87, 37.41], [1.59, 0.66, 37.24], [4.32, 0.56, 37.38], [2.69, 0.64, 35.25], [4.09, 9.95, 35.13], [1.35, 9.73, 35.43], [0.05, 9.7, 33.43], [1.0, 0.58, 33.7], [3.61, 1.05, 33.09], [2.96, 4.31, 50.63], [4.27, 2.46, 50.83], [1.65, 2.47, 50.84], [0.2, 2.46, 48.98], [1.56, 4.31, 48.84], [4.35, 4.31, 48.84], [2.96, 4.31, 46.93], [4.35, 2.46, 46.96], [1.57, 2.46, 46.97], [0.2, 2.46, 45.05], [1.59, 4.31, 45.05], [4.33, 4.31, 45.05], [2.96, 4.31, 43.13], [4.35, 2.46, 43.13], [1.57, 2.46, 43.13], [0.2, 2.46, 41.21], [1.59, 4.31, 41.21], [4.33, 4.31, 41.21], [2.96, 4.31, 39.29], [4.35, 2.46, 39.29], [1.57, 2.46, 39.29], [0.17, 2.41, 37.39], [1.59, 4.29, 37.41], [4.38, 4.28, 37.4], [3.02, 4.27, 35.63], [4.22, 2.3, 35.49], [1.45, 2.71, 35.26], [5.45, 2.47, 33.51], [0.57, 5.71, 31.71], [4.41, 4.41, 33.93]], "relaxed_positions_A": [[1.39, 0.34, 6.76], [4.15, 5.21, 6.76], [5.3, 0.95, 7.87], [2.54, 4.6, 7.86], [2.87, 0.78, 9.17], [0.11, 4.76, 9.17], [2.83, 1.35, 10.98], [0.07, 4.18, 10.97], [4.29, 2.71, 10.91], [1.53, 2.82, 10.92], [1.44, 0.04, 11.43], [4.2, 5.49, 11.44], [2.79, 4.14, 13.05], [0.03, 1.39, 13.05], [0.13, 3.92, 13.05], [2.89, 1.61, 13.05], [4.17, 5.45, 14.76], [1.41, 0.08, 14.76], [1.6, 2.88, 15.15], [4.36, 2.65, 15.15], [0.07, 4.16, 15.15], [2.83, 1.37, 15.15], [0.15, 4.5, 17.0], [2.91, 1.03, 17.0], [2.55, 4.32, 18.0], [5.3, 1.22, 18.0], [1.3, 2.82, 19.21], [4.06, 2.71, 19.21], [4.06, 5.48, 19.27], [1.3, 0.05, 19.27], [5.3, 3.98, 20.48], [2.55, 1.55, 20.48], [2.91, 3.8, 21.48], [0.15, 1.73, 21.48], [2.83, 4.14, 23.33], [0.07, 1.39, 23.33], [4.36, 5.42, 23.33], [1.6, 0.12, 23.33], [1.41, 2.85, 23.72], [4.17, 2.68, 23.72], [2.79, 1.37, 25.43], [0.03, 4.16, 25.43], [0.13, 1.16, 25.43], [2.89, 4.38, 25.43], [4.21, 2.74, 27.11], [1.43, 2.81, 27.08], [0.09, 1.43, 27.52], [2.84, 4.13, 27.55], [1.51, 0.02, 27.52], [4.28, 5.5, 27.6], [0.14, 1.75, 29.37], [2.76, 3.56, 29.33], [3.0, 1.83, 30.92], [0.35, 3.9, 30.32], [4.37, 3.19, 31.61], [1.49, 2.94, 31.82], [1.39, 5.88, 6.76], [4.15, 10.75, 6.76], [5.3, 6.48, 7.87], [2.54, 10.13, 7.86], [2.87, 6.31, 9.17], [0.11, 10.29, 9.17], [2.83, 6.89, 10.98], [0.07, 9.71, 10.97], [4.29, 8.24, 10.91], [1.53, 8.35, 10.92], [1.44, 5.57, 11.43], [4.2, 11.02, 11.44], [2.79, 9.67, 13.05], [0.03, 6.92, 13.05], [0.13, 9.46, 13.05], [2.89, 7.14, 13.05], [4.17, 10.98, 14.76], [1.41, 5.62, 14.76], [1.6, 8.42, 15.15], [4.36, 8.18, 15.15], [0.07, 9.69, 15.15], [2.83, 6.91, 15.15], [0.15, 10.03, 17.0], [2.91, 6.57, 17.0], [2.55, 9.85, 18.0], [5.3, 6.75, 18.0], [1.3, 8.35, 19.21], [4.06, 8.25, 19.21], [4.06, 11.01, 19.27], [1.3, 5.59, 19.27], [5.3, 9.52, 20.48], [2.55, 7.08, 20.48], [2.91, 9.33, 21.48], [0.15, 7.27, 21.48], [2.83, 9.67, 23.33], [0.07, 6.93, 23.33], [4.36, 10.95, 23.33], [1.6, 5.65, 23.33], [1.41, 8.38, 23.72], [4.17, 8.22, 23.72], [2.79, 6.91, 25.43], [0.03, 9.69, 25.43], [0.13, 6.69, 25.43], [2.89, 9.91, 25.43], [4.21, 8.26, 27.05], [1.43, 8.34, 27.06], [0.08, 6.95, 27.55], [2.84, 9.66, 27.46], [1.51, 5.58, 27.59], [4.28, 11.02, 27.52], [0.09, 7.59, 29.35], [2.87, 9.17, 29.28], [2.81, 8.15, 31.25], [0.06, 9.72, 29.88], [4.27, 9.6, 31.54], [1.39, 9.62, 31.52], [2.98, 7.98, 50.58], [4.29, 6.13, 50.79], [1.67, 6.13, 50.79], [0.22, 6.13, 48.94], [1.59, 7.97, 48.79], [4.38, 7.97, 48.79], [2.98, 7.97, 46.88], [4.37, 6.13, 46.91], [1.59, 6.13, 46.92], [0.22, 6.13, 45.0], [1.61, 7.97, 45.0], [4.35, 7.97, 45.0], [2.98, 7.97, 43.08], [4.37, 6.13, 43.08], [1.59, 6.13, 43.08], [0.22, 6.13, 41.16], [1.61, 7.97, 41.16], [4.35, 7.97, 41.16], [2.98, 7.97, 39.24], [4.37, 6.13, 39.24], [1.59, 6.13, 39.24], [0.22, 6.14, 37.38], [1.6, 7.93, 37.33], [4.33, 8.1, 37.33], [2.9, 8.01, 35.42], [4.31, 6.24, 35.63], [1.58, 5.97, 35.39], [0.12, 6.16, 33.72], [1.53, 7.86, 33.51], [4.14, 7.77, 33.46], [2.98, 0.6, 50.58], [4.29, 9.82, 50.79], [1.67, 9.82, 50.79], [0.22, 9.82, 48.94], [1.59, 0.6, 48.79], [4.38, 0.6, 48.79], [2.98, 0.6, 46.88], [4.37, 9.82, 46.91], [1.59, 9.82, 46.92], [0.22, 9.82, 45.0], [1.61, 0.6, 45.0], [4.35, 0.6, 45.0], [2.98, 0.6, 43.08], [4.37, 9.82, 43.08], [1.59, 9.82, 43.08], [0.22, 9.82, 41.16], [1.61, 0.6, 41.16], [4.35, 0.6, 41.16], [2.98, 0.6, 39.24], [4.37, 9.82, 39.24], [1.59, 9.82, 39.24], [0.2, 9.86, 37.31], [1.64, 0.66, 37.2], [4.37, 0.56, 37.38], [2.71, 0.62, 35.15], [4.17, 9.94, 35.17], [1.43, 9.72, 35.41], [0.05, 9.67, 33.38], [0.95, 0.55, 33.74], [3.61, 1.03, 33.06], [2.98, 4.29, 50.58], [4.29, 2.44, 50.79], [1.67, 2.44, 50.79], [0.22, 2.44, 48.94], [1.59, 4.29, 48.79], [4.38, 4.29, 48.79], [2.98, 4.28, 46.88], [4.37, 2.44, 46.91], [1.59, 2.44, 46.92], [0.22, 2.44, 45.0], [1.61, 4.29, 45.0], [4.35, 4.29, 45.0], [2.98, 4.28, 43.08], [4.37, 2.44, 43.08], [1.59, 2.44, 43.08], [0.22, 2.44, 41.16], [1.61, 4.29, 41.16], [4.35, 4.29, 41.16], [2.98, 4.28, 39.24], [4.37, 2.44, 39.24], [1.59, 2.44, 39.24], [0.2, 2.4, 37.29], [1.62, 4.26, 37.39], [4.41, 4.26, 37.37], [3.03, 4.24, 35.58], [4.22, 2.27, 35.47], [1.44, 2.71, 35.23], [5.45, 2.44, 33.43], [0.66, 5.7, 31.7], [4.45, 4.38, 33.93]], "largest_force_eV_per_A": 0.058}, "notes_on_the_results": {"warnings": ["SrBi₂Ta₂O₉'s bare levels, and so the dipole, are those of its partly filled plane, and may be far from a real surface's. So may the line-up, where the crystals hardly bond.", "The joined cell has rearranged, moving an atom of Bi in SrBi₂Ta₂O₉ by 1.4 Å and an atom of F in CdF₂ by 2.5 Å, and another search could end elsewhere.", "The crystals have begun to react or mix, and the values include that. These atoms have lost at least half of their shortest bonds to their own crystal, and are bonded to the other: 1 F of CdF₂ (from Cd to Bi).", "Alone, the slab of SrBi₂Ta₂O₉ has rearranged, moving an atom of Bi by 2.8 Å. Its bare levels are that slab's, and the work is measured against it.", "The method joins the film to the table's slab again only where under 0.5 J/m² of work is left, so this joined cell is the search's own, and may not be the lowest. A lower one would have a higher work, and could have another line-up and dipole.", "The comparison with measurements had each search's own bare slabs and joined cell, so it doesn't test a work that is found this way.", "The comparison with measurements had no search of the whole zone, and took every spin–orbit shift from r²SCAN, so it doesn't test how the edges of SrBi₂Ta₂O₉ are found here."]}, "run_times": ["structure search with the learned potential PET-MAD and D3 (202 atoms): 610 s on 16 vCPUs (AMD EPYC).", "r²SCAN+rVV10 potentials and edges of a bulk crystal in our DFT code, 2 runs (3 to 28 atoms): 8 to 16 s each on 16 vCPUs (AMD EPYC).", "HSE06 band edges of a bulk crystal in our DFT code (28 atoms): 33 s on 60 vCPUs (AMD EPYC).", "HSE06 band edges of a bulk crystal in our DFT code (3 atoms): 5 s on 16 vCPUs (AMD EPYC).", "r²SCAN+rVV10 relaxation of a slab in our DFT code, 3 runs (90 to 202 atoms): 125 to 1,622 s each on 16 vCPUs (Intel Xeon).", "r²SCAN+rVV10 single point of a slab in our DFT code, 3 runs (90 to 202 atoms): 37 to 433 s each on 16 vCPUs (AMD EPYC, Intel Xeon).", "r²SCAN+rVV10 single point of the table's slab in our DFT code (112 atoms): 133 s on 16 vCPUs (Intel Xeon).", "HSE06 band edges of SrBi₂Ta₂O₉, at listed points and over the zone, in our DFT code (28 atoms): 77 s on 16 vCPUs (AMD EPYC).", "HSE06 band edges of SrBi₂Ta₂O₉ over the zone, without and with spin–orbit coupling, each started from r²SCAN, in our DFT code (28 atoms): 733 s on 16 vCPUs (Intel Xeon).", "HSE06 band edges of CdF₂, at listed points and over the zone, in our DFT code (3 atoms): 8 s on 16 vCPUs (Intel Xeon)."]}